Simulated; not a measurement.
{"formula": "FrAgPS3", "space_group": "C2/m", "property": "effective masses", "method": {"name": "r²SCAN+rVV10 without spin–orbit coupling or phonons, as the bare bands' conductivity masses, averaged over each edge's carriers at 300 K", "program": "The DFT code and BoltzTraP2 26.3.1", "known_error": "In our tests against HSE06 with spin–orbit coupling, r²SCAN's mean masses were 8% off for the electrons of 12 semiconductors and 13% off for the holes of nine, which were mostly too light."}, "notes": ["A carrier's mass is the harmonic mean over directions.", "The distance to the next band is the least at one k-point, among the states within 0.1 eV of the edge.", "Coordinates of k are in the reciprocal axes of the conventional cell.", "The remaining notes are on the crystal's structure and ground state.", "Nearly all the compounds of Fr from which the hull is built are copies of like elements' compounds, so a missing competing phase is likelier than usual.", "r²SCAN+rVV10 puts Cu's and Ag's filled d levels too high, so such a compound's gap is typically 0.6 to 1.1 eV too narrow, and can close."], "structure": {"cell": {"a": 12.738, "b": 7.204, "c": 7.921, "beta": 108.91}, "sites": [["Fr", "4i", 0.1952, 0, 0.7229], ["Ag", "4g", 0, 0.2653, 0], ["P", "4i", 0.4811, 0, 0.3503], ["S", "4i", 0.3182, 0, 0.2266], ["S", "8j", 0.0615, 0.2625, 0.3146]], "relaxed_in": "r²SCAN+rVV10", "starting_structure": "a guess, made by putting other elements into another crystal's structure, with its cell estimated from like compounds, by learned potentials and a fit to DFT's volumes"}, "values": {"electron_mass_mₑ": 0.51, "electron_masses_by_direction_mₑ": {"along b": 0.29, "at 5° from c": 0.45, "at 5° from the normal to the bc plane": 4.8}, "electron_density_of_states_mass_mₑ": 1.0, "effective_density_of_conduction_states_at_300_K_per_cm3": 2.5e+19, "conduction_bottom_at": "zone-boundary point k = (0, 0, 0.5)", "distance_to_the_next_conduction_band_eV": 0.6, "hole_mass_mₑ": 2.2, "hole_masses_by_direction_mₑ": {"along b": 1.1, "at 12° from [10−1]": 2.6, "at 16° from [101]": 7.9}, "hole_density_of_states_mass_mₑ": 2.5, "effective_density_of_valence_states_at_300_K_per_cm3": 1e+20, "valence_top_at": "zone-boundary point k = (0, 0, 0.5)", "distance_to_the_next_valence_band_eV": 0.06}, "ground_state": {"method": "r²SCAN+rVV10", "program": "dft", "energy_above_hull_meV_per_atom": 0, "magnetic_order": "none"}, "run_times": {"this_property": ["r²SCAN+rVV10 single point with band energies, 6 runs (12 atoms, 30 k-points): from 12 s (bands at 168 k-points) to 51 s (bands at 320 k-points) on 16 vCPUs, summing to 3.5 min.", "r²SCAN+rVV10 single point with band energies (12 atoms, 30 k-points, bands at 1 k-point): 35 s on 4 vCPUs (Intel Xeon).", "BoltzTraP2, band interpolation and Boltzmann transport (12 atoms, 5 bands, 721 irreducible k-points): 41 s on 4 vCPUs (AMD EPYC).", "Together these used 62 vCPU-minutes."]}}